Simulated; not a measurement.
{"property": "how strain changes a point defect's energies", "host": "rock-salt MgO", "formula": "MgO", "defect": "F on a site of O paired with Na on a site of Mg", "symbol": "F_O–Na_Mg", "method": "Plane-wave PAW DFT, in a supercell of 160 sites with one k-point away from Γ, Gaussian smearing of 0.01 eV and no symmetry, at 0 K and without vibrations, dispersion or spin–orbit coupling. Each charge starts from its own lowest site, structure and spin, which a search of many sites, rebonded shapes and random moves had found in r²SCAN and HSE06, without strain and with an older build. HSE06 relaxed the atoms to 0.005 eV/Å without strain, and to 0.01 at each strain of the series. DD-r²SCAN and r²SCAN each moved the atoms again, without strain. Each method has its own lattice and elastic constants, and its cutoff's middle is 510 eV in HSE06, 570 eV in DD-r²SCAN and 570 eV in r²SCAN. DD-r²SCAN is a dielectric-dependent global hybrid on r²SCAN, whose 33.3% of exact exchange is the inverse of r²SCAN's optical permittivity. G₀W₀ gives only the slope of the host's gap, on r²SCAN's orbitals and lattice and among 6×6×6 k-points. Each relaxed cell was searched for lower electronic states. A strained one starts from the unstrained structure and magnetic order, so another form may come lower under strain. Dipoles come from the stress less the perfect supercell's, averaged over the defect's own symmetry.", "known_error": "Against measurements, and as a share of their mean size, HSE06 missed the volumes of 12 dopants in Si, Ge, GaAs and diamond by 20% on average, the pressure shifts of 16 levels in Si, Ge, GaAs and InP by 19%, and the traceless dipoles of 6 defects in Si and diamond by 26%, with every clear sign right. Most of those levels' shifts are largely the band's own. No other host was checked, and so no oxide or nitride.", "definitions": "Strain and stress are positive in tension. The conventional cell's a lies along x and its b in the plane of x and y, and tensors are listed as xx, yy, zz, yz, xz and xy. The elastic dipole is minus the formation energy's slope in the strain, with the atoms' chemical potentials fixed. The relaxation volume is that energy's slope in the pressure, where 1 Å³ is 6.24 meV/GPa. It's the crystal's change of volume at a fixed number of sites. An atom's listed neighbours are only its nearest, and may leave out bonds that are over about a tenth longer. Under biaxial strain the crystal is a film on the named plane with a free face, and under uniaxial stress a bar along the named direction with free sides, both by linear elasticity. Slopes are for the printed orientation under each equivalent plane or direction. The series takes at each sign the one that lowers the energy most, as if the defect could turn.", "notes": [], "host_crystal": {"space_group": "Fm-3m", "a_b_c_Å": {"HSE06": [4.202, 4.202, 4.202], "DD-r²SCAN": [4.166, 4.166, 4.166], "r²SCAN": [4.204, 4.204, 4.204]}, "volume_per_atom_Å3": {"HSE06": 9.27, "DD-r²SCAN": 9.04, "r²SCAN": 9.29}, "bulk_modulus_GPa": {"HSE06": 167, "DD-r²SCAN": 181, "r²SCAN": 167}, "elastic_constants_in_HSE06_GPa": {"C11": 306, "C12": 97, "C44": 155}, "band_gap_eV": {"HSE06": 6.55, "DD-r²SCAN": 8.94, "r²SCAN": 5.69}, "gap_under_pressure_meV_per_GPa": {"HSE06": 64.5, "DD-r²SCAN": 64.7, "r²SCAN": 61.2, "G₀W₀": 73.0}}, "states": [{"charge": 0, "net_spin_μB": 0, "structure_in_HSE06": {"point_group_within_0.1_Å": "4mm", "in_words": "One Na has 5 O at 2.19 to 2.21 Å, 1 F at 2.23 Å and 12 Mg at 2.93 to 3.05 Å, and lies on a site of Mg, which in the perfect crystal has 6 neighbours at a mean 2.10 Å. One F has 5 Mg at 2.08 to 2.22 Å and 1 Na at 2.23 Å, and lies on a site of O, which in the perfect crystal has 6 neighbours at a mean 2.10 Å.", "nearest_atoms_Å": ["Na -1.11 0.00 0.00", "F 1.11 0.00 0.00", "Mg 3.20 0.00 0.00", "O -3.31 0.00 0.00", "O -1.07 0.00 -2.21", "O -1.07 0.00 2.21", "O -1.07 -2.21 0.00", "O -1.07 2.21 0.00", "Mg 0.99 2.21 0.00", "Mg 0.99 0.00 -2.21", "Mg 0.99 -2.21 0.00", "Mg 0.98 0.00 2.21", "Mg -3.18 2.08 0.00", "Mg -3.18 0.00 2.08", "Mg -3.18 -2.08 0.00", "Mg -3.18 0.00 -2.08", "Mg -1.10 2.09 2.09", "Mg -1.10 -2.09 -2.09", "Mg -1.10 2.09 -2.09", "Mg -1.10 -2.09 2.09"]}, "Bader_charges_and_volumes_in_HSE06": "Na +0.84 e and 6.3 Å³; F -0.95 e and 12.4 Å³; the perfect host's Mg +1.74 e and 4.5 Å³; the perfect host's O -1.74 e and 14.1 Å³", "elastic_dipole_eV": {"HSE06": [4.3, 6.7, 6.7, 0.0, 0.0, 0.0], "DD-r²SCAN": [4.1, 6.6, 6.6, 0.0, 0.0, 0.0], "r²SCAN": [4.0, 6.4, 6.4, 0.0, 0.0, 0.0]}, "relaxation_volume_Å3": {"HSE06": 5.6, "DD-r²SCAN": 5.1, "r²SCAN": 5.4}, "slopes_of_the_formation_energy": {"meV_per_%_of_biaxial_strain": {"(0 0 1), (0 1 0)": {"HSE06": -67, "DD-r²SCAN": -68, "r²SCAN": -65}, "(1 0 0)": {"HSE06": -106, "DD-r²SCAN": -107, "r²SCAN": -103}}, "meV_per_%_of_strain_under_uniaxial_stress": {"[1 1 0], [1 -1 0], [1 0 -1], [1 0 1]": {"HSE06": -32, "DD-r²SCAN": -32, "r²SCAN": -31}, "[0 1 1], [0 1 -1]": {"HSE06": -51, "DD-r²SCAN": -50, "r²SCAN": -49}}}}], "agreement_of_the_methods": "Each of the defect's volumes and slopes has 3 methods. Of the 5 that aren't close to zero, they agree on every sign, and their range is a median 4% of the largest size.", "series_in_HSE06": {"hydrostatic_pressure": {"volume_change_%": [-1.5, 0.0, 1.5], "pressure_GPa": [2.59, 0.0, -2.42], "band_gap_eV": [6.718, 6.554, 6.395], "charge_0": {"change_in_formation_energy_meV": [88, 0, -89], "mean_distance_from_Na_to_its_5_nearest_O_Å": [2.192, 2.206, 2.219], "mean_distance_from_F_to_its_5_nearest_Mg_Å": [2.177, 2.19, 2.204]}}, "biaxial_strain_on_(0 0 1)_unless_another_is_named": {"strain_%": [-2.0, -1.0, 0.0, 1.0, 2.0], "stress_GPa": [-7.76, -3.63, 0.0, 3.2, 6.02], "volume_change_per_unit_strain": 1.36, "band_gap_eV": [6.792, 6.671, 6.554, 6.392, 6.232], "charge_0": {"plane": ["(0 0 1)", "(0 0 1)", null, "(1 0 0)", "(1 0 0)"], "change_in_formation_energy_meV": [136, 68, 0, -105, -208], "mean_distance_from_Na_to_its_5_nearest_O_Å": [2.188, 2.197, 2.206, 2.225, 2.242], "mean_distance_from_F_to_its_5_nearest_Mg_Å": [2.173, 2.182, 2.19, 2.209, 2.229]}}, "uniaxial_stress_along_[1 1 0]_unless_another_is_named": {"strain_%": [-1.0, 0.0, 1.0], "stress_GPa": [-3.36, 0.0, 3.15], "volume_change_per_unit_strain": 0.65, "band_gap_eV": [6.59, 6.554, 6.438], "charge_0": {"direction": ["[1 1 0]", null, "[0 1 1]"], "change_in_formation_energy_meV": [31, 0, -52], "mean_distance_from_Na_to_its_5_nearest_O_Å": [2.201, 2.206, 2.215], "mean_distance_from_F_to_its_5_nearest_Mg_Å": [2.186, 2.19, 2.199]}}}, "run_times": ["HSE06 relaxation and search for lower states of the perfect supercell, in the DFT code (160 atoms): 27 s on one H100.", "HSE06 relaxation and search for lower states, in the DFT code (160 atoms): 25 s on one H100.", "HSE06 relaxations and searches for lower states under strain of the perfect supercell, in the DFT code, 2 runs (160 atoms): 40 to 42 s each on one H100.", "HSE06 relaxations and searches for lower states under strain of the perfect supercell, in the DFT code, 3 runs (160 atoms): 38 to 85 s each on one H200.", "HSE06 relaxations and searches for lower states under strain, in the DFT code (160 atoms): 158 s on one H100.", "DD-r²SCAN relaxation and search for lower states of the perfect supercell, in the DFT code (160 atoms): 33 s on one H200.", "DD-r²SCAN relaxation and search for lower states, in the DFT code (160 atoms): 37 s on one H100.", "r²SCAN relaxation and search for lower states of the perfect supercell, in the DFT code (160 atoms): 104 s on 8 vCPUs (AMD EPYC).", "r²SCAN relaxation and search for lower states, in the DFT code (160 atoms): 398 s on 8 vCPUs (Intel Xeon)."]}